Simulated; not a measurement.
{"material": "P4/nmm ThOS(001) on P6₃/mmc WSe₂(0001)", "family": "junctions of semiconductors and insulators", "design": {"substrate": "WSe2", "film": "ThOS", "fit": 1}, "method": "One abrupt interface between two stoichiometric slabs in vacuum, at 0 K, with the film strained to the substrate. Indices are on the axes of each space group's standard setting. Each crystal was relaxed beforehand in r²SCAN+rVV10 in VASP. The learned potential PET-MAD ranked its faces and endings, and with D3 chose the arrangement, and but for magnetic metals and some other magnets set the film's thinning and inner displacements and each slab's far face, which DFT holds as they are. r²SCAN+rVV10 in our DFT code (PAW, 480 eV, dipole correction) relaxed up to 6 Å on each side of the interface, and the same atoms of each slab alone, for up to three pairs of endings. The values are those of the pair with the highest work of separation less the cost of its two cuts, which is the potential's less what the bare slabs gain in DFT. Band edges are those of the unstrained bulk crystals in HSE06, plus any spin–orbit shift from r²SCAN in VASP, lined up by the atoms' potentials in each slab's middle, and followed to the interface along any field there.", "check_against_measurements": {"summary": "The valence offsets were compared with published measurements on 103 pairs, whatever face was measured, and the conduction offsets on 40, many of them derived from measured gaps. They were 0.91 and 0.93 eV off (root mean square). Half of the valence offsets were within 0.38 eV, but 19 missed by over 1 eV, and the worst by 3.9 eV. Sorted afterwards, those with a face that is said to be made neutral by a partly filled plane, or with a warning of a field, did no better than predicting no change, and those with a gap of over 6 eV were about 1.2 eV off. The work and the dipole are unchecked. About a fifth of the library was added after this comparison: most of its magnets, ordered alloys and semimetals, every crystal of over 24 atoms, and those with Pr, Nd or a noble gas.", "properties": {"valence offset": {"bar": "missed, with a mean error in a change of 0.92 eV, against a bar of 0.35 and 1.76 for predicting no change", "least_change_taken_as_resolved": "0.95 eV"}, "conduction offset": {"bar": "missed, with a mean error in a change of 0.70 eV, against a bar of 0.35 and 1.42 for predicting no change", "least_change_taken_as_resolved": "0.95 eV"}}}, "warnings": ["Nothing tests how far the two crystals would react in time, or whether this interface could be grown. Other faces, endings or oxygen contents can give very different values."], "caution": "Some of these results are doubtful; see the notes after them.", "substrate": {"formula": "WSe2", "space_group": "P6_3/mmc", "lattice_lengths_A": [3.299, 3.299, 13.083], "face": "(0001)", "cells_in_the_ending": 1, "outer_planes_before_relaxing": "Se, W at 1.7 Å", "on_the_relaxed_bare_face": "each element's outermost atom lies at a depth of 0.0 Å for Se and 1.7 Å for W", "hse06_gap_eV": 1.42, "r2scan_rvv10_gap_without_spin_orbit_coupling_eV": 1.12, "spin_orbit_coupling_included": true, "bare_ionisation_energy_eV": 5.12, "bare_electron_affinity_eV": 3.7}, "film": {"formula": "ThOS", "space_group": "P4/nmm", "lattice_lengths_A": [3.967, 3.967, 6.753], "face": "(001)", "cells_in_the_ending": 1, "outer_planes_before_relaxing": "S, Th at 1.1 Å, O₂ at 2.4 Å", "on_the_relaxed_bare_face": "each element's outermost atom lies at a depth of 0.0 Å for S, 1.2 Å for Th and 2.5 Å for O", "note": "The lattice lengths are the unstrained crystal's, and the bare levels the strained film's.", "hse06_gap_eV": 1.85, "r2scan_rvv10_gap_without_spin_orbit_coupling_eV": 1.46, "spin_orbit_coupling_included": true, "bare_ionisation_energy_eV": 6.81, "bare_electron_affinity_eV": 4.96}, "fit": "3 cells of ThOS(001) on 5 of WSe₂(0001), with [110] along [1-100], in 47.1 Å² and 132 atoms; the film is strained by +1.9% and −2.0% in the plane and +0.3% along its normal", "values": {"valence_offset_eV": -1.65, "conduction_offset_eV": -1.22, "work_of_separation_J_per_m2": 0.31, "shortest_distance_across_A": 3.62, "interface_dipole_eV": 0.04, "alignment": "staggered (type II), with the lower conduction edge in ThOS and the higher valence edge in WSe₂"}, "standard_errors": {"valence_offset_eV": 0.2, "conduction_offset_eV": 0.2, "interface_dipole_eV": 0.2}, "definitions": {"valence_offset_eV": "The film's valence edge less the substrate's.", "conduction_offset_eV": "The film's conduction edge less the substrate's.", "work_of_separation_J_per_m2": "The energy to part the interface into two relaxed slabs, with the film still strained.", "shortest_distance_across_A": "The shortest distance between an atom of the substrate and one of the film.", "interface_dipole_eV": "How far joining raises the film's levels against the substrate's, from where a common vacuum level puts them.", "standard_errors": "Rough allowances for tied endings, a field in a slab, charge in r²SCAN's bands or a semimetal's gap on the k-mesh. They aren't statistical, and leave out the method's own error."}, "search": ["the learned potential PET-MAD, with D3's dispersion, relaxed 32 placings, and has a work of separation of 0.33 J/m² for this one", "WSe₂ ends, before relaxing and in one cell of its face, in Se, W at 1.7 Å", "ThOS ends, before relaxing and in one cell of its face, in S, Th at 1.1 Å, O₂ at 2.4 Å"], "other_endings": [], "bonding": "shortest distance across 3.62 Å (S–Se, the film's atom first); contacts within 1.17 times their covalent radii and 0.7 Å of both atoms' shortest: none", "structure": {"cell_A": [[0.0, 5.715, 0.0], [-8.248, -2.857, 0.0], [0.0, 0.0, 64.8]], "symbols": "Se W Se Se W Se Se W Se Se W Se Se W Se Se W Se Se W Se Se W Se Se W Se Se W Se Se W Se Se W Se Se W Se Se W Se Se W Se Se W Se Se W Se Se W Se Se W Se Se W Se S Th O O Th S S Th O O Th S S Th O O Th S S Th O O Th S S Th O O Th S S Th O O Th S S Th O O Th S S Th O O Th S S Th O O Th S S Th O O Th S S Th O O Th S S Th O O Th S", "substrate_atoms": 60, "positions_from_the_learned_potential_A": [[-4.94, 0.95, 6.6], [-6.59, 1.9, 8.27], [-4.95, 0.95, 9.93], [-6.6, 1.9, 13.24], [-4.95, 0.95, 14.91], [-6.6, 1.9, 16.58], [-4.95, 0.95, 19.78], [-6.6, 1.9, 21.45], [-4.95, 0.95, 23.12], [-6.61, 1.85, 26.43], [-4.96, 0.9, 28.1], [-6.62, 1.84, 29.76], [-1.64, 0.95, 6.6], [-3.3, 1.9, 8.27], [-1.65, 0.95, 9.93], [-3.3, 1.9, 13.24], [-1.65, 0.95, 14.91], [-3.3, 1.9, 16.58], [-1.65, 0.95, 19.78], [-3.3, 1.9, 21.45], [-1.65, 0.95, 23.12], [-3.32, 1.86, 26.43], [-1.67, 0.91, 28.1], [-3.32, 1.87, 29.76], [-3.29, 3.8, 6.6], [-4.95, -0.96, 8.27], [-3.3, 3.8, 9.93], [-4.95, -0.95, 13.24], [-3.3, 3.81, 14.91], [-4.95, -0.95, 16.58], [-3.3, 3.81, 19.78], [-4.95, -0.95, 21.45], [-3.3, 3.81, 23.12], [-4.97, -1.0, 26.43], [-3.32, 3.77, 28.1], [-4.97, -1.0, 29.76], [-6.59, -1.91, 6.6], [-8.24, -0.96, 8.27], [-6.59, -1.91, 9.93], [-0.0, 1.9, 13.24], [-6.6, -1.9, 14.91], [-0.0, 1.9, 16.58], [-6.6, -1.9, 19.78], [-0.0, 1.9, 21.45], [-6.6, -1.9, 23.12], [-0.02, 1.85, 26.43], [-6.61, -1.96, 28.1], [-0.01, 1.85, 29.76], [-8.24, 0.95, 6.6], [-1.65, 4.76, 8.27], [-8.24, 0.95, 9.93], [-1.65, 4.76, 13.24], [-0.0, 3.81, 14.91], [-1.65, 4.76, 16.58], [-0.0, 3.81, 19.78], [-1.65, 4.76, 21.45], [-0.0, 3.81, 23.12], [-1.67, 4.72, 26.43], [-0.02, 3.76, 28.1], [-1.66, 4.72, 29.76], [-6.2, 0.32, 58.2], [-3.45, 0.32, 57.06], [-4.82, -1.11, 55.73], [-4.82, 1.75, 55.73], [-6.2, 0.32, 54.39], [-3.45, 0.32, 53.3], [-6.2, 0.32, 51.42], [-3.45, 0.32, 50.33], [-4.83, -1.11, 48.98], [-4.83, 1.75, 48.98], [-6.2, 0.32, 47.62], [-3.45, 0.32, 46.53], [-6.2, 0.32, 44.65], [-3.45, 0.32, 43.56], [-4.83, -1.11, 42.21], [-4.83, 1.75, 42.21], [-6.2, 0.32, 40.85], [-3.45, 0.32, 39.76], [-6.2, 0.32, 37.88], [-3.45, 0.32, 36.81], [-4.82, -1.11, 35.46], [-4.83, 1.75, 35.45], [-6.2, 0.32, 34.13], [-3.45, 0.3, 32.99], [-3.45, 3.18, 58.2], [-0.7, 3.17, 57.06], [-2.08, 1.75, 55.73], [-2.07, 4.61, 55.73], [-3.45, 3.18, 54.39], [-0.7, 3.18, 53.3], [-3.45, 3.18, 51.42], [-0.7, 3.18, 50.33], [-2.08, 1.75, 48.98], [-2.08, 4.61, 48.98], [-3.45, 3.18, 47.62], [-0.7, 3.18, 46.53], [-3.45, 3.18, 44.65], [-0.7, 3.18, 43.56], [-2.08, 1.75, 42.21], [-2.08, 4.61, 42.21], [-3.45, 3.18, 40.85], [-0.7, 3.18, 39.76], [-3.45, 3.18, 37.88], [-0.7, 3.18, 36.8], [-2.08, 1.75, 35.45], [-2.08, 4.61, 35.45], [-3.45, 3.18, 34.13], [-0.71, 3.19, 32.99], [-0.7, 0.32, 58.2], [-6.2, 3.17, 57.06], [-7.57, 1.75, 55.73], [-7.57, -1.11, 55.73], [-0.7, 0.32, 54.39], [-6.2, 3.18, 53.3], [-0.7, 0.32, 51.42], [-6.2, 3.18, 50.33], [-7.58, 1.75, 48.98], [-7.58, -1.11, 48.98], [-0.7, 0.32, 47.62], [-6.2, 3.18, 46.53], [-0.7, 0.32, 44.65], [-6.2, 3.18, 43.56], [-7.58, 1.75, 42.21], [-7.58, -1.11, 42.21], [-0.7, 0.32, 40.85], [-6.2, 3.18, 39.76], [-0.7, 0.32, 37.88], [-6.2, 3.18, 36.8], [-7.57, 1.75, 35.45], [-7.58, -1.11, 35.45], [-0.7, 0.32, 34.13], [-6.2, 3.2, 32.99]], "relaxed_positions_A": [[-4.94, 0.95, 6.6], [-6.59, 1.9, 8.27], [-4.95, 0.95, 9.93], [-6.6, 1.9, 13.24], [-4.95, 0.95, 14.91], [-6.6, 1.9, 16.58], [-4.95, 0.95, 19.78], [-6.6, 1.9, 21.45], [-4.95, 0.95, 23.12], [-6.6, 1.85, 26.33], [-4.95, 0.91, 28.0], [-6.61, 1.85, 29.66], [-1.64, 0.95, 6.6], [-3.3, 1.9, 8.27], [-1.65, 0.95, 9.93], [-3.3, 1.9, 13.24], [-1.65, 0.95, 14.91], [-3.3, 1.9, 16.58], [-1.65, 0.95, 19.78], [-3.3, 1.9, 21.45], [-1.65, 0.95, 23.12], [-3.3, 1.86, 26.33], [-1.65, 0.91, 28.0], [-3.3, 1.87, 29.66], [-3.29, 3.8, 6.6], [-4.95, -0.96, 8.27], [-3.3, 3.8, 9.93], [-4.95, -0.95, 13.24], [-3.3, 3.81, 14.91], [-4.95, -0.95, 16.58], [-3.3, 3.81, 19.78], [-4.95, -0.95, 21.45], [-3.3, 3.81, 23.12], [-4.95, -1.0, 26.33], [-3.3, 3.77, 28.0], [-4.96, -1.0, 29.67], [-6.59, -1.91, 6.6], [-8.24, -0.96, 8.27], [-6.59, -1.91, 9.93], [0.0, 1.9, 13.24], [-6.6, -1.9, 14.91], [0.0, 1.9, 16.58], [-6.6, -1.9, 19.78], [0.0, 1.9, 21.45], [-6.6, -1.9, 23.12], [-0.0, 1.85, 26.33], [-6.6, -1.96, 28.0], [-0.0, 1.85, 29.67], [-8.24, 0.95, 6.6], [-1.65, 4.76, 8.27], [-8.24, 0.95, 9.93], [-1.65, 4.76, 13.24], [0.0, 3.81, 14.91], [-1.65, 4.76, 16.58], [0.0, 3.81, 19.78], [-1.65, 4.76, 21.45], [0.0, 3.81, 23.12], [-1.65, 4.72, 26.33], [-0.01, 3.76, 28.0], [-1.65, 4.72, 29.67], [-6.2, 0.34, 58.23], [-3.45, 0.33, 57.1], [-4.82, -1.09, 55.77], [-4.82, 1.76, 55.76], [-6.2, 0.34, 54.42], [-3.45, 0.34, 53.33], [-6.2, 0.33, 51.46], [-3.45, 0.34, 50.36], [-4.83, -1.09, 49.01], [-4.83, 1.76, 49.01], [-6.2, 0.33, 47.66], [-3.45, 0.34, 46.56], [-6.2, 0.33, 44.69], [-3.45, 0.34, 43.59], [-4.83, -1.09, 42.24], [-4.83, 1.76, 42.24], [-6.2, 0.33, 40.89], [-3.45, 0.34, 39.79], [-6.2, 0.33, 37.92], [-3.45, 0.34, 36.83], [-4.83, -1.09, 35.49], [-4.83, 1.76, 35.48], [-6.2, 0.33, 34.13], [-3.45, 0.32, 32.99], [-3.45, 3.2, 58.23], [-0.7, 3.19, 57.1], [-2.07, 1.76, 55.77], [-2.07, 4.62, 55.76], [-3.45, 3.19, 54.42], [-0.7, 3.19, 53.33], [-3.45, 3.19, 51.46], [-0.7, 3.19, 50.36], [-2.08, 1.76, 49.01], [-2.08, 4.62, 49.01], [-3.45, 3.19, 47.66], [-0.7, 3.19, 46.56], [-3.45, 3.19, 44.69], [-0.7, 3.19, 43.59], [-2.08, 1.76, 42.24], [-2.08, 4.62, 42.24], [-3.45, 3.19, 40.89], [-0.7, 3.19, 39.79], [-3.45, 3.19, 37.92], [-0.7, 3.19, 36.83], [-2.08, 1.76, 35.48], [-2.08, 4.62, 35.49], [-3.45, 3.2, 34.13], [-0.7, 3.21, 32.99], [-0.7, 0.34, 58.23], [-6.2, 3.19, 57.1], [-7.57, 1.76, 55.77], [-7.57, -1.09, 55.76], [-0.7, 0.34, 54.42], [-6.2, 3.19, 53.33], [-0.7, 0.33, 51.46], [-6.2, 3.19, 50.36], [-7.58, 1.76, 49.01], [-7.58, -1.09, 49.01], [-0.7, 0.33, 47.66], [-6.2, 3.19, 46.56], [-0.7, 0.33, 44.69], [-6.2, 3.19, 43.59], [-7.58, 1.76, 42.24], [-7.58, -1.09, 42.24], [-0.7, 0.33, 40.89], [-6.2, 3.19, 39.79], [-0.7, 0.33, 37.92], [-6.2, 3.19, 36.83], [-7.58, 1.77, 35.48], [-7.58, -1.09, 35.48], [-0.7, 0.34, 34.13], [-6.2, 3.22, 33.0]], "largest_force_eV_per_A": 0.037}, "notes_on_the_results": {"warnings": ["In r²SCAN's narrower gaps the two crystals' bands overlap, so charge that passes between them may make the offsets too small."]}, "run_times": ["structure search with the learned potential PET-MAD and D3 (132 atoms): 153 s on 16 vCPUs (AMD EPYC).", "r²SCAN+rVV10 potentials and edges of a bulk crystal in our DFT code, 2 runs (6 atoms): 6 to 9 s each on 16 vCPUs (AMD EPYC, Intel Xeon).", "HSE06 band edges of a bulk crystal in our DFT code, 2 runs (6 atoms): 6 to 15 s each on 16 vCPUs (AMD EPYC).", "r²SCAN+rVV10 relaxation of a slab in our DFT code, 3 runs (60 to 132 atoms): 57 to 457 s each on 16 vCPUs (AMD EPYC).", "r²SCAN+rVV10 single point of a slab in our DFT code, 3 runs (60 to 132 atoms): 67 to 291 s each on 16 vCPUs (AMD EPYC, Intel Xeon)."]}